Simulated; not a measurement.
{"formula": "LaAg3P2S8", "space_group": "C2/c", "property": "phonon spectrum", "method": {"name": "harmonic phonons by finite displacements in r²SCAN", "program": "The DFT code for the forces and phonopy 4.13 for the interpolation, with our own scripts for the force constants and sums", "known_error": "In our tests of r²SCAN on insulators without moments, the highest optical frequency at Γ, without any longitudinal shift, was typically 1.3% from the measured one (91 crystals) and the entropy at 298 K 1.2% (62), with nine in ten within about 6 and 4%, but one soft polar mode was 30% too low."}, "notes": ["The force constants are from frozen waves at 6 distinct wavevectors, on a superlattice that is at least 18 Å across.", "The LO–TO splitting is from Born charges and ε∞ found by perturbation theory with r²SCAN.", "The optical frequencies at Γ are without the shift of the longitudinal modes.", "The sums over the modes are given whether or not the crystal survives to each temperature, and leave out anharmonicity and thermal expansion.", "An instability between the calculated wavevectors could be missed, as could a weak one to a uniform strain.", "The Debye temperature is that of a Debye spectrum with the same mean frequency, and can lie far from the usual one, which rests on the sound waves.", "The dispersion's lines are in the reciprocal axes of the conventional cell, and run from Γ up to the wave that doubles the primitive cell. A point with * is interpolated, which is least sure for the lowest branches, and can make a real mode imaginary. At ζ = 0 the longitudinal modes have their shift for that direction.", "Wavevectors q are in the reciprocal axes of the conventional cell.", "The remaining notes are on the crystal's structure and ground state.", "r²SCAN puts Cu's and Ag's filled d levels too high, so such a compound's gap is typically 0.6 to 1.1 eV too narrow, and can close."], "values": {"has_imaginary_modes": false, "highest_frequency_cm-1": 580, "optical_frequencies_at_gamma_cm-1": [36, 40, 41, 42, 43, 44, 48, 58, 59, 62, 62, 62, 63, 67, 70, 71, 73, 81, 84, 86, 93, 93, 97, 99, 103, 104, 114, 119, 120, 129, 130, 131, 142, 145, 146, 147, 148, 167, 170, 180, 184, 189, 191, 191, 203, 206, 209, 211, 213, 254, 257, 259, 259, 262, 265, 267, 268, 268, 269, 270, 279, 300, 304, 304, 309, 406, 408, 408, 409, 516, 518, 518, 523, 533, 535, 539, 544, 564, 564, 564, 566], "highest_longitudinal_frequency_at_gamma_cm-1": 578, "frequencies_at_zone_boundary_cm-1": {"q = (1, 0, 0)": [18, 26, 35, 39, 40, 44, 45, 48, 48, 53, 57, 58, 60, 62, 65, 68, 69, 72, 76, 81, 81, 83, 84, 85, 92, 96, 98, 98, 105, 114, 117, 124, 125, 132, 137, 138, 138, 145, 146, 153, 172, 176, 178, 184, 187, 193, 196, 197, 202, 210, 211, 212, 248, 256, 259, 260, 266, 266, 267, 267, 268, 268, 270, 282, 301, 302, 307, 309, 406, 407, 408, 411, 514, 516, 517, 523, 538, 541, 541, 545, 560, 560, 572, 574], "q = (1/2, 1/2, 0)": [29, 30, 35, 37, 41, 42, 44, 48, 48, 52, 56, 57, 59, 60, 63, 68, 70, 74, 74, 77, 78, 78, 84, 87, 93, 96, 98, 102, 110, 112, 114, 125, 130, 133, 137, 138, 141, 142, 146, 151, 165, 176, 182, 188, 189, 193, 195, 196, 200, 208, 210, 214, 248, 259, 260, 262, 264, 265, 265, 266, 269, 270, 274, 278, 302, 304, 306, 311, 406, 408, 409, 409, 514, 518, 518, 526, 527, 536, 545, 555, 561, 562, 568, 578], "q = (1, 0, 1/2)": [30, 30, 36, 36, 39, 39, 46, 46, 50, 50, 55, 55, 59, 59, 64, 64, 70, 70, 71, 71, 76, 76, 88, 88, 97, 97, 102, 102, 115, 115, 120, 120, 130, 130, 137, 137, 145, 145, 147, 147, 176, 176, 179, 179, 187, 187, 199, 199, 203, 203, 212, 212, 256, 256, 261, 261, 266, 266, 268, 268, 268, 268, 273, 273, 303, 303, 307, 307, 407, 407, 408, 408, 516, 516, 524, 524, 535, 535, 544, 544, 563, 563, 574, 574], "q = (0, 0, 1/2)": [31, 31, 36, 36, 42, 42, 46, 46, 53, 53, 57, 57, 63, 63, 65, 65, 68, 68, 70, 70, 78, 78, 86, 86, 96, 96, 101, 101, 115, 115, 117, 117, 129, 129, 134, 134, 138, 138, 157, 157, 172, 172, 181, 181, 191, 191, 196, 196, 204, 204, 214, 214, 254, 254, 262, 262, 265, 265, 267, 267, 269, 269, 274, 274, 305, 305, 305, 305, 407, 407, 409, 409, 517, 517, 521, 521, 533, 533, 548, 548, 565, 565, 569, 569], "q = (1/2, 1/2, 1/2)": [32, 34, 36, 37, 38, 40, 41, 46, 47, 52, 52, 53, 61, 62, 66, 66, 67, 68, 72, 75, 78, 84, 88, 90, 92, 96, 99, 100, 108, 118, 124, 126, 127, 130, 133, 137, 140, 144, 145, 152, 169, 177, 178, 179, 188, 189, 195, 197, 205, 206, 214, 215, 251, 252, 261, 263, 266, 266, 266, 268, 268, 271, 272, 274, 304, 304, 307, 309, 407, 407, 408, 409, 515, 516, 521, 523, 531, 535, 543, 544, 565, 567, 570, 577]}, "dispersion_cm-1": {"(ζ, 0, 0)": {"ζ = 0": [0, 0, 0, 36, 40, 41, 42, 43, 44, 48, 59, 60, 62, 62, 62, 63, 67, 70, 71, 73, 81, 86, 86, 93, 94, 97, 99, 103, 104, 114, 120, 123, 129, 130, 131, 142, 145, 147, 148, 149, 167, 170, 180, 184, 189, 191, 192, 203, 206, 209, 211, 213, 254, 257, 259, 259, 262, 265, 267, 268, 268, 270, 270, 279, 300, 304, 306, 309, 406, 408, 409, 409, 516, 518, 518, 529, 533, 539, 541, 544, 564, 565, 566, 566], "ζ = 1/2*": [11, 19, 37, 37, 38, 41, 43, 45, 48, 51, 55, 59, 59, 62, 63, 64, 65, 72, 75, 76, 79, 83, 84, 91, 95, 97, 98, 102, 104, 111, 119, 123, 126, 131, 136, 138, 141, 145, 148, 153, 170, 171, 181, 183, 187, 192, 195, 200, 204, 210, 211, 213, 251, 256, 259, 260, 264, 265, 266, 268, 268, 269, 270, 281, 300, 304, 306, 310, 406, 408, 408, 410, 515, 517, 518, 525, 538, 538, 541, 545, 561, 562, 570, 571], "ζ = 1": [18, 26, 35, 39, 40, 44, 45, 48, 48, 53, 57, 58, 60, 62, 65, 68, 69, 72, 76, 81, 81, 83, 84, 85, 92, 96, 98, 98, 105, 114, 117, 124, 125, 132, 137, 138, 138, 145, 146, 153, 172, 176, 178, 184, 187, 193, 196, 197, 202, 210, 211, 212, 248, 256, 259, 260, 266, 266, 267, 267, 268, 268, 270, 282, 301, 302, 307, 309, 406, 407, 408, 411, 514, 516, 517, 523, 538, 541, 541, 545, 560, 560, 572, 574]}, "(0, ζ, 0)": {"ζ = 0": [0, 0, 0, 36, 40, 41, 43, 43, 44, 48, 58, 59, 62, 62, 63, 63, 67, 70, 71, 74, 82, 84, 86, 93, 93, 99, 99, 103, 104, 114, 119, 129, 130, 131, 131, 142, 145, 145, 147, 152, 170, 170, 180, 184, 190, 191, 191, 203, 206, 209, 213, 215, 254, 257, 259, 259, 262, 265, 267, 268, 269, 270, 270, 279, 300, 304, 309, 312, 406, 408, 409, 409, 516, 518, 519, 523, 533, 535, 539, 558, 564, 564, 566, 578], "ζ = 1/2*": [22, 29, 37, 38, 40, 43, 44, 48, 50, 52, 55, 58, 59, 61, 65, 66, 68, 71, 72, 77, 77, 80, 85, 88, 95, 95, 98, 102, 110, 114, 114, 125, 130, 131, 137, 137, 142, 142, 147, 151, 165, 176, 183, 186, 190, 192, 196, 196, 200, 208, 211, 214, 247, 259, 260, 263, 263, 264, 265, 266, 269, 271, 274, 278, 302, 304, 306, 311, 406, 407, 409, 410, 514, 517, 519, 526, 527, 537, 545, 556, 560, 563, 567, 580], "ζ = 1": [18, 26, 35, 39, 40, 44, 45, 48, 48, 53, 57, 58, 60, 62, 65, 68, 69, 72, 76, 81, 81, 83, 84, 85, 92, 96, 98, 98, 105, 114, 117, 124, 125, 132, 137, 138, 138, 145, 146, 153, 172, 176, 178, 184, 187, 193, 196, 197, 202, 210, 211, 212, 248, 256, 259, 260, 266, 266, 267, 267, 268, 268, 270, 282, 301, 302, 307, 309, 406, 407, 408, 411, 514, 516, 517, 523, 538, 541, 541, 545, 560, 560, 572, 574]}, "(0, 0, ζ)": {"ζ = 0": [0, 0, 0, 36, 40, 42, 42, 43, 45, 48, 58, 59, 62, 62, 62, 63, 67, 70, 71, 73, 81, 86, 86, 93, 95, 97, 99, 103, 104, 114, 119, 120, 130, 131, 133, 142, 145, 147, 148, 155, 167, 170, 180, 184, 189, 191, 193, 203, 207, 209, 211, 213, 254, 259, 259, 262, 263, 265, 267, 268, 268, 270, 270, 279, 300, 304, 305, 309, 406, 408, 409, 409, 516, 518, 518, 524, 533, 539, 544, 547, 564, 565, 566, 569], "ζ = 1/4*": [19, 19, 36, 36, 41, 41, 43, 46, 48, 51, 57, 59, 60, 62, 62, 66, 67, 71, 71, 72, 76, 78, 89, 93, 94, 96, 97, 102, 108, 115, 117, 125, 127, 130, 131, 138, 141, 143, 151, 158, 171, 171, 179, 183, 190, 192, 192, 200, 205, 207, 212, 215, 253, 256, 261, 264, 264, 265, 265, 267, 268, 270, 272, 278, 302, 304, 305, 308, 406, 408, 408, 409, 516, 517, 519, 523, 532, 536, 547, 548, 565, 565, 568, 569], "ζ = 1/2": [31, 31, 36, 36, 42, 42, 46, 46, 53, 53, 57, 57, 63, 63, 65, 65, 68, 68, 70, 70, 78, 78, 86, 86, 96, 96, 101, 101, 115, 115, 117, 117, 129, 129, 134, 134, 138, 138, 157, 157, 172, 172, 181, 181, 191, 191, 196, 196, 204, 204, 214, 214, 254, 254, 262, 262, 265, 265, 267, 267, 269, 269, 274, 274, 305, 305, 305, 305, 407, 407, 409, 409, 517, 517, 521, 521, 533, 533, 548, 548, 565, 565, 569, 569]}}, "density_of_states": {"bin_width_cm-1": 40, "percent_of_modes": [6, 20, 11, 11, 9, 5, 14, 5, 0, 0, 5, 0, 3, 6, 5]}, "mean_frequency_cm-1": 217, "mean_frequency_by_element_cm-1": {"Ag": 69, "La": 105, "P": 400, "S": 240}, "debye_temperature_of_the_mean_frequency_K": 416, "widest_gap_cm-1": 102, "branch_groups": [{"branches": 52, "range_cm-1": [0, 215], "kinetic_energy_percent": {"S": 48, "Ag": 34, "La": 11}}, {"branches": 12, "range_cm-1": [247, 282], "kinetic_energy_percent": {"S": 90}}, {"branches": 4, "range_cm-1": [300, 312], "kinetic_energy_percent": {"S": 90}}, {"branches": 4, "range_cm-1": [406, 411], "kinetic_energy_percent": {"S": 98}}, {"branches": 12, "range_cm-1": [513, 580], "kinetic_energy_percent": {"P": 62, "S": 38}}], "zero_point_energy_meV_per_atom": 40.3, "vibrational_free_energy_meV_per_atom": {"50 K": 39, "100 K": 34, "200 K": 14, "298 K": -16, "600 K": -148, "1000 K": -381}, "vibrational_entropy_J_per_K_mol_atoms": {"50 K": 5.6, "100 K": 13.2, "200 K": 25.0, "298 K": 33.3, "600 K": 49.6, "1000 K": 62.1}, "isochoric_heat_capacity_J_per_K_mol_atoms": {"50 K": 8.1, "100 K": 14.0, "200 K": 19.7, "298 K": 22.1, "600 K": 24.1, "1000 K": 24.6}, "isochoric_specific_heat_at_298_K_J_per_g_K": 0.395, "mean_on_site_force_constant_N_per_m": {"Ag": 41, "La": 119, "P": 357, "S": 144}, "rms_displacement_along_one_axis_at_298_K_Å": {"Ag": 0.166, "La": 0.118, "P": 0.113, "S": 0.133}, "rms_displacement_along_one_axis_at_0_K_Å": {"Ag": 0.053, "La": 0.04, "P": 0.049, "S": 0.058}, "rms_displacement_by_axis_at_298_K_Å": {"Ag": {"a": 0.161, "b": 0.181, "c": 0.166}, "La": {"a": 0.13, "b": 0.112, "c": 0.111}, "P": {"a": 0.114, "b": 0.114, "c": 0.111}, "S": {"a": 0.136, "b": 0.135, "c": 0.135}}}, "structure": {"cell": {"a": 16.995, "b": 9.477, "c": 9.63, "beta": 123.26}, "sites": [["Ag", "4e", 0, 0.0688, 0.25], ["Ag", "8f", 0.1488, 0.1105, 0.7663], ["La", "4e", 0, 0.4631, 0.25], ["P", "8f", 0.1003, 0.2504, 0.0679], ["S", "8f", 0.0402, 0.3131, 0.5756], ["S", "8f", 0.1256, 0.0516, 0.0173], ["S", "8f", 0.1391, 0.2494, 0.3094], ["S", "8f", 0.172, 0.3988, 0.0269]], "relaxed_in": "r²SCAN", "starting_structure": "a guess, made by putting other elements into another crystal's structure, and relaxing or resizing it with learned potentials"}, "ground_state": {"method": "r²SCAN", "program": "dft", "energy_above_hull_meV_per_atom": 12, "magnetic_order": "none"}, "notes_on_the_results": {"notes": ["The zone's boundary is listed only where a wave doubles the cell. The softest mode there has 46% of its kinetic energy on Ag, 28% on S and 19% on La, and moves the atoms mostly along b."]}, "run_times": {"this_property": ["r²SCAN single point, 193 runs: from 21 s (28 atoms, 48 k-points) to 3.3 min (56 atoms, 24 k-points) on 16 vCPUs (Intel Xeon), summing to 5.7 h.", "r²SCAN DFPT permittivity and Born charges with their ground state (28 atoms, 3×3×3 k-mesh, further k-points of its own for the field's response): 88 s on 16 vCPUs (Intel Xeon).", "phonopy, phonon spectrum and thermal properties from given force constants (28 atoms): 26 s on 4 vCPUs (Intel Xeon).", "phonopy, phonon density of states from given force constants (28 atoms): 10 s on 4 vCPUs (Intel Xeon).", "phonopy, phonon dispersion from given force constants (28 atoms): 2 s on 4 vCPUs (Intel Xeon).", "Together these used 91 vCPU-hours."]}}